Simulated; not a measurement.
{"formula": "Mg2MnRh3", "space_group": "Cmmm", "property": "magnetic ground state among collinear orders", "method": {"name": "r²SCAN", "program": "dft", "known_error": "On metals of V to Ni other than oxides and halides in our tests, it told rightly whether a magnet has a net moment or is an antiferromagnet in 82 of 96, made strong magnets' net moments 14% too large on average, and gave moments to 13 of 22 that have no magnetic order. Its competing phases and elements may have used any of our builds. Put on one zero, their energies agreed within 0.13 meV per atom in nine of ten, but about one magnetic run in fifty ended in another state."}, "notes": ["The moments are spins alone, and a site's is that within a sphere whose radius is about 0.4 of its atom's shortest bond.", "A label such as Rh2 counts that element's sites, in the structure's order.", "Plain r²SCAN's moments in the antiferromagnetic metals that we tested were about right where the measured ones are large, but 1 to 2 μB too high where those are about 2 μB or less. Plain r²SCAN also gives moments, small or large, to many metals that have no magnetic order."], "caution": "Some of these results are doubtful; see the notes after them.", "structure": {"cell": {"a": 4.34, "b": 13.004, "c": 6.117}, "sites": [["Mg", "2a", 0, 0, 0], ["Mg", "2d", 0, 0, 0.5], ["Mg", "4i", 0, 0.3338, 0], ["Mn", "4j", 0, 0.3339, 0.5], ["Rh", "4l", 0, 0.5, 0.2572], ["Rh", "8n", 0, 0.1692, 0.2577]], "relaxed_in": "r²SCAN", "starting_structure": "a guess, made by putting other elements into another crystal's structure, and relaxing or resizing it with learned potentials"}, "values": {"magnetic_order": "antiferromagnetic", "kind_of_order_is_decided_in_this_method": true, "net_moment_μB_per_formula_unit": 0.0, "site_moments_μB": {"Mn": [3.74, -3.74], "Rh2": [0.24, -0.24]}, "list_of_orders": [{"order": "the ground state's order (spins opposed in none of the Mn–Mn pairs at 3.08 Å, all at 4.31 Å, none at 4.33 Å and all at 6.14 Å)", "energy_meV_per_magnetic_atom": -124}, {"order": "spins opposed in half of the Mn–Mn pairs at 3.08 Å, none at 4.31 Å, all at 4.33 Å and all at 6.14 Å", "energy_meV_per_magnetic_atom": -110}, {"order": "spins opposed in all of the Mn–Mn pairs at 3.08 Å, all at 4.31 Å, none at 4.33 Å and all at 6.14 Å", "energy_meV_per_magnetic_atom": -107}, {"order": "spins opposed in all of the Mn–Mn pairs at 3.08 Å, none at 4.31 Å, none at 4.33 Å and all at 6.14 Å", "energy_meV_per_magnetic_atom": -102}, {"order": "parallel spins", "energy_meV_per_magnetic_atom": 0}]}, "ground_state": {"method": "r²SCAN", "program": "dft", "energy_above_hull_meV_per_atom": 0}, "notes_on_the_results": {"notes": ["By their coarse meshes of k-points, the list's energies can be several meV off.", "Spins are parallel out to 3.08 Å, and opposed in all of the Mn–Mn pairs at 4.32 Å and in none at 4.34 Å.", "This is the lowest state found from 12 collinear starts. The list's distances and energies, per Mn, are from rougher runs with fewer k-points, on the structure relaxed from parallel spins. With the two compared states relaxed and with the full k-points, this state lies 129 meV per Mn below parallel spins. The list leaves out further states, from −85 up."]}}